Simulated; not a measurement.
{"what": "One He atom of 25 eV hits Si(100)-(2×1), with one Cl on each dimer atom, along the normal, as an ion from a plasma would", "aimed_at": "point 1 of an evenly scattered sequence", "series": "Other records change one of the energy, the projectile, the angle, the aim and the surface.", "method": "Born–Oppenheimer dynamics on r²SCAN forces from plane-wave PAW DFT in VASP, at a cutoff of 400 eV, with the PAW files Si_GW, H_GW, Cl_h and He_GW, the Γ point, Gaussian smearing of 0.08 eV and no dipole correction. Our script moved the atoms by velocity Verlet, with a varying time step. The slab was relaxed in r²SCAN, to forces of 0.03 eV/Å, and starts at rest, with no thermal or zero-point motion. The He arrives as a neutral atom with 25 eV far from the surface, and stands for an ion that has been neutralised on its way in. The atoms at the slab's back are on weak springs, with friction and a mass of at least 16 daltons, so that they take up the shock as a deep solid would. Atoms over 6.1 Å to the side of the first contact have a weaker friction, which takes up what would have spread sideways, unless the projectile has touched them or they're off their sites. Spin-polarised states are tried as atoms come loose. They're also tried every 70 steps while a bond is broken. From 124 fs on, up to 32 more trials come every four steps while a recoil of B, C, N, O, S, Se, Mo or W that has been torn from its bonds has no moment, or has come back with a high spin (when a lower one is tried), and up to 20 of them every ten steps while a bond is broken and there's no spin. A torn recoil counts as loose. If a trial's state is lower, and the atom or group that gains the moment is loose, that gets the difference back as motion, having been pulled back by too high a state. Otherwise the difference is lost. Whatever comes clear of the slab is taken out of the cell, and its energy is corrected for the rest of its way by calculating it and the slab apart. The run ends 60 fs after the last atom had 1 eV or was on its way out, or at a limit of time or steps. It goes on for up to 510 fs after the hardest collision while a halogen, or a projectile heavier than He, is driven in and most of the energy is potential, since it may then rebound. This one first stopped at 124 fs, and was continued in case a displaced atom had been slow only at its turning point. If a bond has changed, an atom other than H is over 2 Å from its place, or the slab has gained or lost an atom, it's then relaxed with its back held, which is a sudden quench.", "surface": "The slab was cut from the bulk crystal, with 7 atomic layers and an H-capped back. The lowest 2 layers and their H are held. For this impact it was repeated sideways, to 2 times the area and thickened by 2.7 Å of its crystal. The cell is Si₁₄₄Cl₁₆H₃₂, over 236 Å², and 13.6 Å thick. Here only 64 atoms count as its back, and the rest are free.", "known_errors": "This is one trajectory, and no yield or mean. The first collision changes smoothly with the aim and the energy, but what leaves and what damage stays can change wholly with a shift of a few tenths of an Å, as a real surface's vibrations would bring. The surface is undamaged, where one under a plasma is soon disordered. The electrons stay in their ground state, so an ion's neutralisation energy and any heating of the electrons are left out. Along the part of its path that lies no more than 1 Å outside the slab, Lindhard and Scharff's formula puts the projectile's loss to them at 1.8 eV (7% of its energy), which is only a rough guide for so slow an atom. The usual cells' sizes and frictions were tested with the learned potential NEP89 and a ZBL repulsion, on 780 impacts of Ar at 25 to 75 eV on 13 surfaces, against cells of about 800 to 1,500 atoms, which for the amorphous ones were wider but no deeper. The projectile's fate was the same in 97%, and the energy that it kept differed by a mean 0.4% of the impact's. Where either cell lost an atom off its top, both lost as many in about 70%. The counts of broken bonds differed by 28% of their mean. This sort of impact hasn't been checked against measurements.", "depths": "Depths count down from the host's top, which is the highest atom of its own elements in the slab at rest, outside any loose molecule, and are negative above that. Bonds are judged by distance.", "first_atoms_near_the_line_of_flight_in_r²SCAN": [{"atom": "Si", "depth_Å": 1.21, "off_the_line_by_Å": 1.91, "bonded_to": "4 Si", "its_shortest_bond_Å": 2.35}, {"atom": "Si", "depth_Å": 2.45, "off_the_line_by_Å": 0.14, "bonded_to": "4 Si", "its_shortest_bond_Å": 2.37}, {"atom": "Si", "depth_Å": 3.84, "off_the_line_by_Å": 1.84, "bonded_to": "4 Si", "its_shortest_bond_Å": 2.37}, {"atom": "Si", "depth_Å": 6.65, "off_the_line_by_Å": 1.81, "bonded_to": "4 Si", "its_shortest_bond_Å": 2.34}], "outcome_in_r²SCAN": "The He is reflected, and keeps 15.20 eV (60.8% of its energy). Nothing else leaves within 528 fs. No bond is left broken or new.", "the_trajectory_in_r²SCAN": {"fs": 528, "steps": 262, "the_projectile's_greatest_depth_Å": 1.7, "its_closest_approaches_Å": {"Cl": 1.84, "Si": 0.81}, "falls_to_a_lower_electronic_state": ["0.07 eV at 127 fs", "0.03 eV at 328 fs"], "what_came_clear": [{"what": "He", "through": "the top", "clear_after_fs": 44, "kinetic_energy_far_away_eV": 15.2, "degrees_from_the_normal": 21, "turned_by_degrees": 159, "cost_of_the_rest_of_its_way_when_taken_out_eV": 0.0}], "greatest_kinetic_energy_of_one_of_the_slab's_atoms_eV": {"Si": {"in_the_trajectory": 8.54, "from_a_head-on_collision_of_two_free_atoms": 10.92}, "Cl": {"in_the_trajectory": 0.13, "from_a_head-on_collision_of_two_free_atoms": 9.12}}, "where_the_energy_is_at_the_end_eV": {"the_motion_of_all_that_left": 15.2, "the_motion_of_all_that_stayed": 3.56, "potential_energy": 3.92, "taken_up_by_friction": 2.47, "lost_in_changes_of_electronic_state": 0.1, "lost_by_the_total's_error": -0.26}, "some_steps": {"columns": ["fs", "the projectile's depth, Å", "its kinetic energy, eV", "its nearest atom, Å", "the slab's kinetic energy, eV", "the potential energy, eV"], "rows": [[0.4, -3.36, 24.96, "Cl 2.95", 0.0, 0.04], [2.2, -2.71, 24.88, "Cl 2.70", 0.0, 0.13], [4.1, -2.06, 24.8, "Cl 2.59", 0.0, 0.21], [6.0, -1.41, 24.84, "Cl 2.65", 0.0, 0.17], [7.9, -0.76, 24.86, "Si 2.75", 0.0, 0.16], [9.8, -0.11, 24.46, "Si 2.34", 0.0, 0.56], [11.7, 0.54, 22.75, "Si 1.92", 0.01, 2.26], [13.7, 1.18, 18.23, "Si 1.28", 0.05, 6.7], [16.1, 1.69, 1.06, "Si 0.81", 2.11, 22.03], [20.8, 0.93, 13.11, "Si 1.96", 8.69, 3.36], [28.2, -0.86, 14.69, "Cl 2.19", 6.06, 4.43], [35.7, -2.66, 14.13, "Cl 2.06", 5.09, 5.95], [43.0, -4.49, 15.19, "Cl 3.19", 4.47, 5.55], [84.9, null, null, null, 1.34, 8.67], [504.0, null, null, null, 3.36, 4.3]]}}, "starting_structure": {"about": "36 atoms at and beneath the first contact, relaxed in r²SCAN. All places are in Cartesian Å, with x and y from the aim, and z from the host's top. The line of flight crosses x = y = 0 at z = 3.93.", "cell": [[10.872, 10.872, 0.0], [-10.872, 10.872, 0.0], [0.0, 0.0, 27.6]], "r²SCAN_gap_on_these_k-points_eV": 1.22, "atoms": ["Cl -0.15 2.74 1.94", "Cl -2.87 0.03 1.94", "Cl 2.59 0.01 1.93", "Cl -0.13 -2.71 1.93", "Si -0.64 3.23 0.00", "Si -3.36 0.52 0.00", "Si 4.79 -2.20 0.00", "Si 2.08 -4.92 0.00", "Si 3.08 -0.49 0.00", "Si 0.37 -3.21 0.00", "Si -2.35 4.94 0.00", "Si -5.07 2.23 0.00", "Si -1.56 1.44 -1.21", "Si 1.16 4.16 -1.21", "Si -4.28 -1.28 -1.21", "Si 3.87 -4.00 -1.21", "Si 1.29 -1.41 -1.21", "Si 4.01 1.30 -1.21", "Si -1.43 -4.13 -1.21", "Si -4.15 4.02 -1.21", "Si -0.14 0.01 -2.45", "Si 2.58 2.73 -2.45", "Si -2.86 -2.70 -2.45", "Si 2.58 -2.71 -2.69", "Si -2.85 2.73 -2.69", "Si 5.30 0.01 -2.69", "Si 1.22 1.37 -3.84", "Si -1.49 -1.35 -3.84", "Si 3.94 -1.35 -4.02", "Si 1.23 -4.07 -4.02", "Si -1.49 4.08 -4.02", "Si -4.21 1.37 -4.02", "Si 2.56 0.04 -5.29", "Si -0.16 -2.68 -5.29", "Si -0.10 2.70 -5.29", "Si -2.82 -0.02 -5.29"]}, "run_times": ["r²SCAN relaxation in VASP (192 atoms): 1,309 s on 32 vCPUs (AMD EPYC).", "single points of a free atom or molecule in VASP, in several spin states (r²SCAN) (1 atoms): 33 s on 16 vCPUs (AMD EPYC).", "a leg of a r²SCAN trajectory in VASP, 5 runs (193 atoms): 3,451 to 7,515 s each on 32 vCPUs (AMD EPYC, Intel Xeon).", "r²SCAN relaxation in VASP, after an impact (192 atoms): 3,032 s on 32 vCPUs (AMD EPYC).", "single points in VASP (r²SCAN, r²SCAN+rVV10, PBEsol, RPBE), 2 runs (192 to 193 atoms): 488 to 635 s each on 32 vCPUs (AMD EPYC).", "single points of a free atom or molecule in VASP, in several spin states (r²SCAN, r²SCAN+rVV10, PBEsol, RPBE) (1 atoms): 79 s on 16 vCPUs (AMD EPYC).", "r²SCAN single point in VASP, with Bader's charges by critic2 (192 atoms): 836 s on 32 vCPUs (Intel Xeon)."]}